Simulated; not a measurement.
{"formula": "Y3MgAlS7", "space_group": "P6_3", "property": "Bader charges", "method": {"name": "r²SCAN, with Bader's analysis of the density", "program": "our DFT code", "known_error": "In our tests on over 100 crystals, our DFT code's and VASP's mean charges of an element differed by 0.01 e in the median, and by about 0.3 e at most, in perchlorates, where our DFT code's match a calculation with all the electrons."}, "notes": ["Sites are numbered by element in the order of the structure's list, and are given only where an element's atoms differ by 0.05 e or more.", "A Bader charge is not an oxidation state: in a salt it's usually smaller, and in an alloy it also counts how the atoms share the space.", "Our own script averages the atoms' charges, and gives any maximum of the density on a bond between two like atoms of a non-metal or metalloid to those atoms.", "The remaining notes are on the crystal's structure and ground state.", "The gap in r²SCAN is typically 20 to 30% too narrow, by our tests."], "structure": {"cell": {"a": 9.7, "c": 6.163}, "sites": [["Y", "6c", 0.1521, 0.3811, 0], ["Mg", "2a", 0, 0, 0.3305], ["Al", "2b", "1/3", "2/3", 0.4237], ["S", "2b", "1/3", "2/3", 0.7867], ["S", "6c", 0.0937, 0.5734, 0.2677], ["S", "6c", 0.1054, 0.2428, 0.5907]], "relaxed_in": "r²SCAN", "starting_structure": "a guess, made by putting other elements into another crystal's structure, and relaxing or resizing it with learned potentials"}, "values": {"mean_charges_e": {"Y": 2.07, "Mg": 1.69, "Al": 2.36, "S": -1.46}, "charges_of_unlike_sites_e": {"S1": -1.45, "S2": -1.44, "S3": -1.49}, "mean_basin_volumes_Å3": {"Y": 14.7, "Mg": 5.2, "Al": 4.9, "S": 28.1}}, "ground_state": {"method": "r²SCAN", "program": "our DFT code", "energy_above_hull_meV_per_atom": 18, "magnetic_order": "none"}, "run_times": {"this_property": ["Our DFT code, r²SCAN single point with Bader charges (24 atoms, 96 k-points): 42 s on 4 vCPUs (AMD EPYC)."]}}